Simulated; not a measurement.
{"series": "On CoCl₂(10-14) with one added CoCl₂ unit, one Co atom takes one NMe₃ after another", "what_changes": "their number", "about": "These values are gathered from the members' own records, and the series may have further members that aren't given here. A pair of members is compared in the methods that have both. The methods disagree on it if two put it in opposite orders, each by more than any stated margin, and it's otherwise too close to tell if one is within that margin. Signs are counted likewise. A percentage is null where the mean size is within the margin. Agreement between methods doesn't show that they're right.", "quantities": [{"quantity": "the energy to take up the last ligand, in eV", "methods_and_checks": ["A model of a step in thermal atomic layer etching. Materials and reagents are varied systematically, so this pair needn't be a known or workable etch. Each value is the energy of its equation's right side less the left, so a large positive one is a very unfavourable step. What isn't in square brackets is a gas. Each gas is the one written molecule, though some would condense or form dimers, as those of Al and Ga do strongly. Plane-wave PAW DFT, with no zero-point terms. Learned potentials proposed the structures, r²SCAN+rVV10 converged them, and any other method is a single point on those. RPBE has no dispersion term, so can put a state that dispersion binds, as it does a large adsorbed molecule, far too high. This sort of step hasn't been checked against measurements on surfaces. With two or more ligands on the atom, one search alone can miss a far lower form. "], "members": [{"member": "1", "note": "[surface] + NMe₃ → [Co with 1 NMe₃]. It starts from a rebuilt surface, 0.15 eV below the prepared one in r²SCAN+rVV10, in which the Co atom has moved 2.9 Å and has 4 Cl as neighbours. With 1 NMe₃, the Co atom has moved 3.8 Å from its place in the rebuilt surface. NMe₃ is trimethylamine. HSE06-D3(BJ) and rev-vdW-DF2 are less sure here.", "r²SCAN+rVV10": -2.0, "HSE06-D3(BJ)": -2.05, "rev-vdW-DF2": -1.7, "RPBE": -0.98, "ωB97M-V": -2.2}, {"member": "2", "note": "[Co with 1 NMe₃] + NMe₃ → [Co with 2 NMe₃]. It starts from a rebuilt surface, 0.15 eV below the prepared one in r²SCAN+rVV10, in which the Co atom has moved 2.9 Å and has 4 Cl as neighbours. With 1 NMe₃, the Co atom has moved 3.8 Å from its place in the rebuilt surface. With 2 NMe₃, a form with a ligand on a neighbouring atom may lie lower. With 2 NMe₃, the Co atom has moved 7.2 Å from its place in the rebuilt surface, and is already partly removed. NMe₃ is trimethylamine. HSE06-D3(BJ) and rev-vdW-DF2 are less sure here.", "r²SCAN+rVV10": -0.58, "HSE06-D3(BJ)": -0.54, "rev-vdW-DF2": -0.42, "RPBE": 0.15, "ωB97M-V": -0.69}], "agreement": {"margin": 0.03, "all methods but RPBE": {"on_each_member's_sign": {"agree": 2, "disagree": 0}, "on_each_pair's_order": {"agree": 1, "disagree": 0}}, "all methods": {"on_each_member's_sign": {"agree": 1, "disagree": 1}, "on_each_pair's_order": {"agree": 1, "disagree": 0}}, "HSE06-D3(BJ) against r²SCAN+rVV10": {"on_each_member's_sign": {"agree": 2, "disagree": 0}, "on_each_pair's_order": {"agree": 1, "disagree": 0}, "mean_difference": -0.005, "mean_absolute_difference_as_percent_of_the_mean_size": 3.5, "mean_absolute_difference_in_changes_between_members_as_percent_of_their_mean_size": 6.3}, "rev-vdW-DF2 against r²SCAN+rVV10": {"on_each_member's_sign": {"agree": 2, "disagree": 0}, "on_each_pair's_order": {"agree": 1, "disagree": 0}, "mean_difference": 0.23, "mean_absolute_difference_as_percent_of_the_mean_size": 17.8, "mean_absolute_difference_in_changes_between_members_as_percent_of_their_mean_size": 9.9}, "ωB97M-V against r²SCAN+rVV10": {"on_each_member's_sign": {"agree": 2, "disagree": 0}, "on_each_pair's_order": {"agree": 1, "disagree": 0}, "mean_difference": -0.155, "mean_absolute_difference_as_percent_of_the_mean_size": 12.0, "mean_absolute_difference_in_changes_between_members_as_percent_of_their_mean_size": 6.3}, "RPBE against r²SCAN+rVV10": {"on_each_member's_sign": {"agree": 1, "disagree": 1}, "on_each_pair's_order": {"agree": 1, "disagree": 0}, "mean_difference": 0.875, "mean_absolute_difference_as_percent_of_the_mean_size": 67.8, "mean_absolute_difference_in_changes_between_members_as_percent_of_their_mean_size": 20.4}}}, {"quantity": "the energy for the atom to leave with its ligands, in eV", "methods_and_checks": ["A model of a step in thermal atomic layer etching. Materials and reagents are varied systematically, so this pair needn't be a known or workable etch. Each value is the energy of its equation's right side less the left, so a large positive one is a very unfavourable step. What isn't in square brackets is a gas. Each gas is the one written molecule, though some would condense or form dimers, as those of Al and Ga do strongly. Plane-wave PAW DFT, with no zero-point terms. Learned potentials proposed the structures, r²SCAN+rVV10 converged them, and any other method is a single point on those. RPBE has no dispersion term, so can put a state that dispersion binds, as it does a large adsorbed molecule, far too high. This sort of step hasn't been checked against measurements on surfaces. With two or more ligands on the atom, one search alone can miss a far lower form. "], "members": [{"member": "1", "note": "[Co with 1 NMe₃] → [vacancy] + CoCl₂(NMe₃). It starts from a rebuilt surface, 0.15 eV below the prepared one in r²SCAN+rVV10, in which the Co atom has moved 2.9 Å and has 4 Cl as neighbours. With 1 NMe₃, the Co atom has moved 3.8 Å from its place in the rebuilt surface. HSE06-D3(BJ) and rev-vdW-DF2 are less sure here.", "r²SCAN+rVV10": 2.13, "HSE06-D3(BJ)": 2.1, "rev-vdW-DF2": 1.85, "RPBE": 0.49, "ωB97M-V": 2.18}, {"member": "2", "note": "[Co with 2 NMe₃] → [vacancy] + CoCl₂(NMe₃)₂. It starts from a rebuilt surface, 0.15 eV below the prepared one in r²SCAN+rVV10, in which the Co atom has moved 2.9 Å and has 4 Cl as neighbours. With 2 NMe₃, a form with a ligand on a neighbouring atom may lie lower. With 2 NMe₃, the Co atom has moved 7.2 Å from its place in the rebuilt surface, and is already partly removed. HSE06-D3(BJ) and rev-vdW-DF2 are less sure here.", "r²SCAN+rVV10": 1.38, "HSE06-D3(BJ)": 1.36, "rev-vdW-DF2": 1.17, "RPBE": -0.22, "ωB97M-V": 1.51}], "agreement": {"margin": 0.03, "all methods but RPBE": {"on_each_member's_sign": {"agree": 2, "disagree": 0}, "on_each_pair's_order": {"agree": 1, "disagree": 0}}, "all methods": {"on_each_member's_sign": {"agree": 1, "disagree": 1}, "on_each_pair's_order": {"agree": 1, "disagree": 0}}, "HSE06-D3(BJ) against r²SCAN+rVV10": {"on_each_member's_sign": {"agree": 2, "disagree": 0}, "on_each_pair's_order": {"agree": 1, "disagree": 0}, "mean_difference": -0.025, "mean_absolute_difference_as_percent_of_the_mean_size": 1.4, "mean_absolute_difference_in_changes_between_members_as_percent_of_their_mean_size": 1.3}, "rev-vdW-DF2 against r²SCAN+rVV10": {"on_each_member's_sign": {"agree": 2, "disagree": 0}, "on_each_pair's_order": {"agree": 1, "disagree": 0}, "mean_difference": -0.245, "mean_absolute_difference_as_percent_of_the_mean_size": 14.0, "mean_absolute_difference_in_changes_between_members_as_percent_of_their_mean_size": 9.3}, "ωB97M-V against r²SCAN+rVV10": {"on_each_member's_sign": {"agree": 2, "disagree": 0}, "on_each_pair's_order": {"agree": 1, "disagree": 0}, "mean_difference": 0.09, "mean_absolute_difference_as_percent_of_the_mean_size": 5.1, "mean_absolute_difference_in_changes_between_members_as_percent_of_their_mean_size": 10.7}, "RPBE against r²SCAN+rVV10": {"on_each_member's_sign": {"agree": 1, "disagree": 1}, "on_each_pair's_order": {"agree": 1, "disagree": 0}, "mean_difference": -1.62, "mean_absolute_difference_as_percent_of_the_mean_size": 92.3, "mean_absolute_difference_in_changes_between_members_as_percent_of_their_mean_size": 5.3}}}, {"quantity": "the energy of the whole removal from this site, in eV", "methods_and_checks": ["A model of a step in thermal atomic layer etching. Materials and reagents are varied systematically, so this pair needn't be a known or workable etch. Each value is the energy of its equation's right side less the left, so a large positive one is a very unfavourable step. What isn't in square brackets is a gas. Each gas is the one written molecule, though some would condense or form dimers, as those of Al and Ga do strongly. Plane-wave PAW DFT, with no zero-point terms. Learned potentials proposed the structures, r²SCAN+rVV10 converged them, and any other method is a single point on those. RPBE has no dispersion term, so can put a state that dispersion binds, as it does a large adsorbed molecule, far too high. This sort of step hasn't been checked against measurements on surfaces. With two or more ligands on the atom, one search alone can miss a far lower form. "], "members": [{"member": "1", "note": "[surface] + NMe₃ → [vacancy] + CoCl₂(NMe₃). It starts from a rebuilt surface, 0.15 eV below the prepared one in r²SCAN+rVV10, in which the Co atom has moved 2.9 Å and has 4 Cl as neighbours. HSE06-D3(BJ) and rev-vdW-DF2 are less sure here.", "r²SCAN+rVV10": 0.13, "HSE06-D3(BJ)": 0.04, "rev-vdW-DF2": 0.15, "RPBE": -0.49, "ωB97M-V": -0.02}, {"member": "2", "note": "[surface] + 2 NMe₃ → [vacancy] + CoCl₂(NMe₃)₂. It starts from a rebuilt surface, 0.15 eV below the prepared one in r²SCAN+rVV10, in which the Co atom has moved 2.9 Å and has 4 Cl as neighbours. HSE06-D3(BJ) and rev-vdW-DF2 are less sure here.", "r²SCAN+rVV10": -1.2, "HSE06-D3(BJ)": -1.23, "rev-vdW-DF2": -0.96, "RPBE": -1.05, "ωB97M-V": -1.38}], "agreement": {"margin": 0.03, "all methods but RPBE": {"on_each_member's_sign": {"agree": 1, "disagree": 0, "too_close_to_tell": 1}, "on_each_pair's_order": {"agree": 1, "disagree": 0}}, "all methods": {"on_each_member's_sign": {"agree": 1, "disagree": 1}, "on_each_pair's_order": {"agree": 1, "disagree": 0}}, "HSE06-D3(BJ) against r²SCAN+rVV10": {"on_each_member's_sign": {"agree": 2, "disagree": 0}, "on_each_pair's_order": {"agree": 1, "disagree": 0}, "mean_difference": -0.06, "mean_absolute_difference_as_percent_of_the_mean_size": 9.0, "mean_absolute_difference_in_changes_between_members_as_percent_of_their_mean_size": 4.5}, "rev-vdW-DF2 against r²SCAN+rVV10": {"on_each_member's_sign": {"agree": 2, "disagree": 0}, "on_each_pair's_order": {"agree": 1, "disagree": 0}, "mean_difference": 0.13, "mean_absolute_difference_as_percent_of_the_mean_size": 19.5, "mean_absolute_difference_in_changes_between_members_as_percent_of_their_mean_size": 16.5}, "ωB97M-V against r²SCAN+rVV10": {"on_each_member's_sign": {"agree": 1, "disagree": 0, "too_close_to_tell": 1}, "on_each_pair's_order": {"agree": 1, "disagree": 0}, "mean_difference": -0.165, "mean_absolute_difference_as_percent_of_the_mean_size": 24.8, "mean_absolute_difference_in_changes_between_members_as_percent_of_their_mean_size": 2.3}, "RPBE against r²SCAN+rVV10": {"on_each_member's_sign": {"agree": 1, "disagree": 1}, "on_each_pair's_order": {"agree": 1, "disagree": 0}, "mean_difference": -0.235, "mean_absolute_difference_as_percent_of_the_mean_size": 57.9, "mean_absolute_difference_in_changes_between_members_as_percent_of_their_mean_size": 57.9}}}, {"quantity": "the energy of the whole removal from the bulk crystal, in eV", "methods_and_checks": ["A model of a step in thermal atomic layer etching. Materials and reagents are varied systematically, so this pair needn't be a known or workable etch. Each value is the energy of its equation's right side less the left, so a large positive one is a very unfavourable step. What isn't in square brackets is a gas. Each gas is the one written molecule, though some would condense or form dimers, as those of Al and Ga do strongly. Plane-wave PAW DFT, with no zero-point terms. Learned potentials proposed the structures, r²SCAN+rVV10 converged them, and any other method is a single point on those. RPBE has no dispersion term, so can put a state that dispersion binds, as it does a large adsorbed molecule, far too high. This sort of step hasn't been checked against measurements on surfaces. With two or more ligands on the atom, one search alone can miss a far lower form. "], "members": [{"member": "1", "note": "[Co's share of the crystal] + NMe₃ → CoCl₂(NMe₃).", "r²SCAN+rVV10": 0.87, "HSE06-D3(BJ)": 1.01, "rev-vdW-DF2": 0.59, "RPBE": -0.09, "ωB97M-V": 1.02}, {"member": "2", "note": "[Co's share of the crystal] + 2 NMe₃ → CoCl₂(NMe₃)₂.", "r²SCAN+rVV10": -0.46, "HSE06-D3(BJ)": -0.26, "rev-vdW-DF2": -0.51, "RPBE": -0.65, "ωB97M-V": -0.33}], "agreement": {"margin": 0.03, "all methods but RPBE": {"on_each_member's_sign": {"agree": 2, "disagree": 0}, "on_each_pair's_order": {"agree": 1, "disagree": 0}}, "all methods": {"on_each_member's_sign": {"agree": 1, "disagree": 1}, "on_each_pair's_order": {"agree": 1, "disagree": 0}}, "HSE06-D3(BJ) against r²SCAN+rVV10": {"on_each_member's_sign": {"agree": 2, "disagree": 0}, "on_each_pair's_order": {"agree": 1, "disagree": 0}, "mean_difference": 0.17, "mean_absolute_difference_as_percent_of_the_mean_size": 25.6, "mean_absolute_difference_in_changes_between_members_as_percent_of_their_mean_size": 4.5}, "rev-vdW-DF2 against r²SCAN+rVV10": {"on_each_member's_sign": {"agree": 2, "disagree": 0}, "on_each_pair's_order": {"agree": 1, "disagree": 0}, "mean_difference": -0.165, "mean_absolute_difference_as_percent_of_the_mean_size": 24.8, "mean_absolute_difference_in_changes_between_members_as_percent_of_their_mean_size": 17.3}, "ωB97M-V against r²SCAN+rVV10": {"on_each_member's_sign": {"agree": 2, "disagree": 0}, "on_each_pair's_order": {"agree": 1, "disagree": 0}, "mean_difference": 0.14, "mean_absolute_difference_as_percent_of_the_mean_size": 21.1, "mean_absolute_difference_in_changes_between_members_as_percent_of_their_mean_size": 1.5}, "RPBE against r²SCAN+rVV10": {"on_each_member's_sign": {"agree": 1, "disagree": 1}, "on_each_pair's_order": {"agree": 1, "disagree": 0}, "mean_difference": -0.575, "mean_absolute_difference_as_percent_of_the_mean_size": 86.5, "mean_absolute_difference_in_changes_between_members_as_percent_of_their_mean_size": 57.9}}}]}